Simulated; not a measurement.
{"property": "how strain changes a point defect's energies", "host": "wurtzite GaN", "formula": "GaN", "defect": "As on a site of N paired with an interstitial Ga", "symbol": "As_N–Ga_i", "method": "Plane-wave PAW DFT, in a supercell of 156 sites with one k-point away from Γ, Gaussian smearing of 0.01 eV and no symmetry, at 0 K and without vibrations, dispersion or spin–orbit coupling. Each charge starts from its own lowest site, structure and spin, which a search of many sites, rebonded shapes and random moves had found in r²SCAN and HSE06, without strain and with an older build. HSE06 relaxed the atoms to 0.005 eV/Å without strain, and to 0.01 at each strain of the series. DD-r²SCAN and r²SCAN each moved the atoms again, without strain. Each method has its own lattice and elastic constants, and its cutoff's middle is 510 eV in HSE06, 570 eV in DD-r²SCAN and 570 eV in r²SCAN. DD-r²SCAN is a dielectric-dependent global hybrid on r²SCAN, whose 18.4% of exact exchange is the inverse of r²SCAN's optical permittivity. G₀W₀ gives only the slope of the host's gap, on r²SCAN's orbitals and lattice and among 6×6×2 k-points, and warned that its gap or screening isn't converged. Each relaxed cell was searched for lower electronic states. A strained one starts from the unstrained structure and magnetic order, so another form may come lower under strain. Dipoles come from the stress less the perfect supercell's, averaged over the defect's own symmetry. Charged formation energies have Kumagai and Oba's correction, with r²SCAN's static permittivity and its slope in the strain. Their dipoles take the band edge's own slope, in place of the program's estimated offset.", "known_error": "Against measurements, and as a share of their mean size, HSE06 missed the volumes of 12 dopants in Si, Ge, GaAs and diamond by 20% on average, the pressure shifts of 16 levels in Si, Ge, GaAs and InP by 19%, and the traceless dipoles of 6 defects in Si and diamond by 26%, with every clear sign right. Most of those levels' shifts are largely the band's own. No other host was checked, and so no oxide or nitride.", "definitions": "Strain and stress are positive in tension. The conventional cell's a lies along x and its b in the plane of x and y, and tensors are listed as xx, yy, zz, yz, xz and xy. The elastic dipole is minus the formation energy's slope in the strain, with the atoms' chemical potentials fixed. The relaxation volume is that energy's slope in the pressure, where 1 Å³ is 6.24 meV/GPa. It's the crystal's change of volume at a fixed number of sites. An atom's listed neighbours are only its nearest, and may leave out bonds that are over about a tenth longer. A charged defect's values depend on where its electrons go, and have the Fermi level tied to the valence band's top unless they name the conduction band. Where a strain splits either edge, dipoles and slopes take its mean, while the series takes the highest valence state and the lowest conduction one. Under biaxial strain the crystal is a film on the named plane with a free face, and under uniaxial stress a bar along the named direction with free sides, both by linear elasticity. Slopes are for the printed orientation under each equivalent plane or direction. The series takes at each sign the one that lowers the energy most, as if the defect could turn. Each charge is oriented and turned by itself, so the difference of two charges' printed slopes needn't be a level's. The values hold only for the printed form and its copies under the host's symmetry. Any form on an unlike site or along an unlike bond (basal instead of along c, or the reverse) wasn't strained, though it can lie close in energy and have slopes of the other sign.", "notes": [], "host_crystal": {"space_group": "P6_3mc", "a_b_c_Å": {"HSE06": [3.185, 3.185, 5.178], "DD-r²SCAN": [3.171, 3.171, 5.157], "r²SCAN": [3.184, 3.184, 5.184]}, "volume_per_atom_Å3": {"HSE06": 11.37, "DD-r²SCAN": 11.23, "r²SCAN": 11.38}, "bulk_modulus_GPa": {"HSE06": 199, "DD-r²SCAN": 209, "r²SCAN": 196}, "elastic_constants_in_HSE06_GPa": {"C11": 368, "C12": 134, "C13": 96, "C33": 402, "C44": 101, "C66": 117}, "band_gap_eV": {"HSE06": 3.22, "DD-r²SCAN": 3.81, "r²SCAN": 2.37}, "gap_under_pressure_meV_per_GPa": {"HSE06": 38.6, "DD-r²SCAN": 37.6, "r²SCAN": 35.7, "G₀W₀": 46.2}, "dipole_to_add_per_unit_charge_for_the_conduction_band_in_HSE06_eV": [5.9, 5.9, 11.2, 0.0, 0.0, 0.0]}, "states": [{"charge": 3, "net_spin_μB": 0, "structure_in_HSE06": {"point_group_within_0.1_Å": "m", "in_words": "One As has 5 Ga at 2.30 to 2.46 Å, and lies on a site of N, which in the perfect crystal has 4 neighbours at a mean 1.95 Å. One Ga lies between the sites, with 3 N at 1.95 to 1.97 Å, 6 Ga at 2.46 to 2.62 Å and 1 As at 2.46 Å. The host's other largest moves are Ga by 0.46 Å, Ga by 0.45 Å, Ga by 0.38 Å and Ga by 0.33 Å.", "nearest_atoms_Å": ["Ga 0.73 -0.43 0.89", "As -0.73 0.43 -0.89", "N 0.89 1.32 1.75", "N -0.71 -1.44 1.75", "N 2.31 -1.33 1.64", "Ga -2.61 1.51 -0.12", "Ga -0.73 0.42 -3.22", "Ga -0.89 -1.83 -0.30", "Ga 1.16 1.68 -0.29", "Ga 2.56 -1.47 -0.43", "Ga -0.94 0.54 2.49", "Ga 0.84 -2.49 2.48", "Ga 2.59 0.52 2.48"]}, "Bader_charges_and_volumes_in_HSE06": "As -1.02 e and 21.7 Å³; Ga +1.48 e and 8.0 Å³; the perfect host's Ga +1.69 e and 9.1 Å³; the perfect host's N -1.69 e and 13.7 Å³", "elastic_dipole_eV": {"HSE06": [40.8, 41.7, 34.5, 1.4, -2.5, 0.8], "DD-r²SCAN": [42.1, 42.9, 35.5, 1.4, -2.5, 0.7], "r²SCAN": [41.5, 42.5, 35.0, 1.4, -2.4, 0.9]}, "relaxation_volume_Å3": {"HSE06": 31.4, "DD-r²SCAN": 30.8, "r²SCAN": 32.4}, "relaxation_volume_with_the_Fermi_level_at_the_conduction_band_Å3": {"HSE06": 50.0, "DD-r²SCAN": 48.9, "r²SCAN": 49.5}, "slopes_of_the_formation_energy": {"meV_per_%_of_biaxial_strain": {"(0 0 1)": {"HSE06": -660, "DD-r²SCAN": -677, "r²SCAN": -676}}, "meV_per_%_of_strain_under_uniaxial_stress": {"[1 0 0], [0 1 0]": {"HSE06": -218, "DD-r²SCAN": -222, "r²SCAN": -221}, "[1 1 0]": {"HSE06": -236, "DD-r²SCAN": -239, "r²SCAN": -241}}}}, {"charge": 1, "net_spin_μB": 0, "structure_in_HSE06": {"point_group_within_0.1_Å": "m", "in_words": "One As has 5 Ga at 2.30 to 2.43 Å, and lies on a site of N, which in the perfect crystal has 4 neighbours at a mean 1.95 Å. One Ga lies between the sites, with 2 N at 1.88 Å, 1 Ga at 2.16 Å and 1 Ga at 2.64 Å. One Ga lies between the sites, with 2 N at 1.96 Å, 1 Ga at 2.16 Å, 1 As at 2.43 Å and 2 Ga at 2.67 Å. A site of Ga, which in the perfect crystal has 4 neighbours at a mean 1.95 Å, is empty, with 1 N at 2.27 Å and 3 N at 2.42 to 2.43 Å from its middle. The host's other largest moves are N by 0.53 Å, N by 0.50 Å, N by 0.49 Å and Ga by 0.47 Å.", "nearest_atoms_Å": ["As -0.03 0.02 -2.26", "Ga -0.70 0.39 1.37", "Ga 0.75 -0.43 -0.01", "N -2.07 1.20 0.37", "N -0.18 0.10 3.15", "N 2.03 1.04 0.13", "N 0.10 -2.28 0.12", "Ga -1.93 1.11 -1.54", "Ga 0.00 0.01 -4.60", "Ga 1.98 1.16 -1.77", "Ga -0.02 -2.29 -1.77", "Ga -1.78 1.03 3.69"]}, "Bader_charges_and_volumes_in_HSE06": "As -1.10 e and 22.4 Å³; Ga +1.01 e and 12.5 Å³; Ga +1.07 e and 11.1 Å³", "elastic_dipole_eV": {"HSE06": [52.5, 45.7, 42.6, 3.4, -5.8, -5.9], "DD-r²SCAN": [54.3, 47.3, 43.8, 3.5, -6.0, -6.1], "r²SCAN": [52.4, 45.6, 41.9, 3.3, -5.7, -5.9]}, "relaxation_volume_Å3": {"HSE06": 37.8, "DD-r²SCAN": 37.1, "r²SCAN": 38.1}, "relaxation_volume_with_the_Fermi_level_at_the_conduction_band_Å3": {"HSE06": 44.0, "DD-r²SCAN": 43.2, "r²SCAN": 43.8}, "slopes_of_the_formation_energy": {"meV_per_%_of_biaxial_strain": {"(0 0 1)": {"HSE06": -778, "DD-r²SCAN": -803, "r²SCAN": -782}}, "meV_per_%_of_strain_under_uniaxial_stress": {"[1 0 0], [0 1 0]": {"HSE06": -309, "DD-r²SCAN": -317, "r²SCAN": -309}, "[1 1 0]": {"HSE06": -174, "DD-r²SCAN": -176, "r²SCAN": -174}}}}], "levels": [{"transition": "(+3/+1)", "above_the_valence_band_eV": {"HSE06": 2.02, "DD-r²SCAN": 2.25, "r²SCAN": 1.42}, "growth_of_its_distance_from_the_valence_band_meV_per_GPa": {"HSE06": 20, "DD-r²SCAN": 20, "r²SCAN": 18}, "growth_of_its_distance_from_the_conduction_band_meV_per_GPa": {"HSE06": 19, "DD-r²SCAN": 18, "r²SCAN": 18}}], "agreement_of_the_methods": "Each of the defect's volumes and slopes has 3 methods. Of the 12 that aren't close to zero, they agree on every sign, and their range is a median 2% of the largest size. They agree on the order of the charges' volumes.", "series_in_HSE06": {"hydrostatic_pressure": {"volume_change_%": [-1.5, 0.0, 1.5], "pressure_GPa": [3.09, 0.0, -2.88], "band_gap_eV": [3.341, 3.225, 3.11], "charge_+3": {"change_in_formation_energy_meV": [588, 0, -573], "the_same_at_the_conduction_band_meV": [936, 0, -918], "mean_distance_from_As_to_its_5_nearest_Ga_Å": [2.345, 2.355, 2.365], "mean_distance_from_Ga_to_its_3_nearest_N_Å": [1.956, 1.958, 1.959]}, "charge_+1": {"change_in_formation_energy_meV": [712, 0, -692], "the_same_at_the_conduction_band_meV": [828, 0, -807], "mean_distance_from_As_to_its_5_nearest_Ga_Å": [2.347, 2.357, 2.368], "mean_distance_from_Ga_to_its_2_nearest_N_Å": [1.912, 1.918, 1.925]}, "(+3/+1)_above_the_valence_band_eV": [2.08, 2.018, 1.958]}, "biaxial_strain_on_(0 0 1)": {"strain_%": [-2.0, -1.0, 0.0, 1.0, 2.0], "stress_GPa": [-9.77, -4.71, 0.0, 4.37, 8.4], "volume_change_per_unit_strain": 1.52, "band_gap_eV": [3.321, 3.282, 3.225, 3.094, 2.944], "rise_of_the_valence_top_beyond_its_mean_slope_meV": [15, 4, 0, 62, 137], "charge_+3": {"change_in_formation_energy_meV": [1379, 674, 0, -470, -896], "the_same_at_the_conduction_band_meV": [1667, 845, 0, -863, -1739], "mean_distance_from_As_to_its_5_nearest_Ga_Å": [2.337, 2.346, 2.355, 2.365, 2.375], "mean_distance_from_Ga_to_its_3_nearest_N_Å": [1.942, 1.95, 1.958, 1.964, 1.97]}, "charge_+1": {"change_in_formation_energy_meV": [1594, 788, 0, -707, -1383], "the_same_at_the_conduction_band_meV": [1690, 845, 0, -838, -1664], "mean_distance_from_As_to_its_5_nearest_Ga_Å": [2.34, 2.348, 2.357, 2.367, 2.376], "mean_distance_from_Ga_to_its_2_nearest_N_Å": [1.902, 1.91, 1.918, 1.926, 1.934]}, "(+3/+1)_above_the_valence_band_eV": [2.125, 2.074, 2.018, 1.899, 1.774]}, "uniaxial_stress_along_[1 0 0]_unless_another_is_named": {"strain_%": [-1.0, 0.0, 1.0], "stress_GPa": [-3.15, 0.0, 3.02], "volume_change_per_unit_strain": 0.52, "band_gap_eV": [3.206, 3.225, 3.166], "rise_of_the_valence_top_beyond_its_mean_slope_meV": [39, 0, 36], "charge_+3": {"direction": ["[1 0 0]", null, "[1 1 0]"], "change_in_formation_energy_meV": [332, 0, -130], "the_same_at_the_conduction_band_meV": [276, 0, -307], "mean_distance_from_As_to_its_5_nearest_Ga_Å": [2.351, 2.355, 2.357], "mean_distance_from_Ga_to_its_3_nearest_N_Å": [1.954, 1.958, 1.959]}, "charge_+1": {"direction": ["[1 1 0]", null, "[1 0 0]"], "change_in_formation_energy_meV": [207, 0, -282], "the_same_at_the_conduction_band_meV": [188, 0, -340], "mean_distance_from_As_to_its_5_nearest_Ga_Å": [2.354, 2.357, 2.36], "mean_distance_from_Ga_to_its_2_nearest_N_Å": [1.91, 1.918, 1.918]}, "(+3/+1)_above_the_valence_band_eV": [1.955, 2.018, 1.942]}}, "run_times": ["HSE06 relaxation and search for lower states of the perfect supercell, in the DFT code (156 atoms): 30 s on one H200.", "HSE06 relaxation and search for lower states, in the DFT code, 2 runs (157 atoms): 33 to 35 s each on one H100.", "HSE06 relaxations and searches for lower states under strain of the perfect supercell, in the DFT code, 3 runs (156 atoms): 46 to 88 s each on one H200.", "HSE06 relaxations and searches for lower states under strain of the perfect supercell, in the DFT code (156 atoms): 52 s on one H100.", "HSE06 relaxations and searches for lower states under strain, in the DFT code, 2 runs (157 atoms): 208 to 226 s each on one H100.", "DD-r²SCAN relaxation and search for lower states of the perfect supercell, in the DFT code (156 atoms): 40 s on one H200.", "DD-r²SCAN relaxation and search for lower states, in the DFT code, 2 runs (157 atoms): 42 to 45 s each on one H100.", "r²SCAN relaxation and search for lower states of the perfect supercell, in the DFT code (156 atoms): 181 s on 8 vCPUs (AMD EPYC).", "r²SCAN relaxation and search for lower states, in the DFT code, 2 runs (157 atoms): 211 to 222 s each on 8 vCPUs (AMD EPYC 9755)."]}